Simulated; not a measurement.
{"solid": "Ni2H", "about": "A crystal that was tested as a rival to conductors in their atomic layer deposition. It may be unstable, or no solid at these temperatures. It was relaxed from a database's structure, with no shaking. No other forms were searched, so this needn't be the lowest or the usual one.", "method": "Plane-wave PAW DFT, with no Hubbard U or spin–orbit coupling. rev-vdW-DF2 made the structures, and the other functionals are single points on those. Each energy had a search for lower electronic states, and is extrapolated to no smearing. optB88-vdW is close kin to rev-vdW-DF2, so their agreement shows little, and RPBE has no dispersion, which leaves layered and molecular crystals strained or unbound. Every functional's thermal terms come from rev-vdW-DF2's harmonic phonons (by phonopy), at a fixed volume, with no electronic, magnetic or configurational entropy. Melting, sublimation and other changes of phase are ignored.", "lab_check": "This sort of solid hasn't been checked against measurements here.", "formation_in_eV_an_atom": {"from": "solid Ni and H₂ as an ideal gas at 1 bar", "static_energy": {"rev-vdW-DF2": 0.008, "r²SCAN+rVV10": 0.029, "optB88-vdW": 0.032, "RPBE": 0.056}, "agreement_on_that": "The methods agree on the sign, and range over 0.05 eV an atom, or 154% of their mean.", "enthalpy_at_298_K": {"rev-vdW-DF2": -0.005, "r²SCAN+rVV10": 0.016, "optB88-vdW": 0.019, "RPBE": 0.043}, "free_energy_at_200_°C": {"rev-vdW-DF2": 0.09, "r²SCAN+rVV10": 0.11, "optB88-vdW": 0.113, "RPBE": 0.137}, "free_energy_at_300_°C": {"rev-vdW-DF2": 0.109, "r²SCAN+rVV10": 0.13, "optB88-vdW": 0.133, "RPBE": 0.156}, "free_energy_at_400_°C": {"rev-vdW-DF2": 0.129, "r²SCAN+rVV10": 0.149, "optB88-vdW": 0.152, "RPBE": 0.176}}, "in_rev-vdW-DF2": {"space_group": "P-3m1 (164)", "volume_in_Å³_an_atom": 7.81, "shortest_distances_in_Å": {"H–H": 2.537, "H–Ni": 1.826, "Ni–Ni": 2.497}, "structure": {"cell": {"a_Å": 2.537, "b_Å": 2.537, "c_Å": 4.205, "alpha": 90.0, "beta": 90.0, "gamma": 120.0}, "fractional_positions": "Ni 0.3333 0.6667 0.2595; Ni 0.6667 0.3333 0.7405; H 0.0000 0.0000 0.0000"}, "phonons": {"atoms_in_the_supercell": 72, "highest_in_cm⁻¹_with_no_LO–TO_splitting": 826, "zero_point_energy_in_eV_an_atom": 0.067, "entropy_at_298_K_in_J/K_a_mole_of_formula_units": 62.4}}, "moments_in_μB": {"rev-vdW-DF2": {"largest_on_an_atom": 0.14, "net_a_formula_unit": 0.29}, "r²SCAN+rVV10": {"largest_on_an_atom": 0.39, "net_a_formula_unit": 0.78}, "optB88-vdW": {"largest_on_an_atom": 0.13, "net_a_formula_unit": 0.27}, "RPBE": {"largest_on_an_atom": 0.17, "net_a_formula_unit": 0.34}}, "doubts": ["Only collinear magnetic orders that fit this cell were searched."], "run_times": ["rev-vdW-DF2 relaxation of a crystal (3 atoms): 13 s on 16 vCPUs (AMD EPYC).", "rev-vdW-DF2 single point, with a search for lower electronic states (3 atoms): 9 s on 16 vCPUs (AMD EPYC).", "r²SCAN+rVV10 single point, with a search for lower electronic states (3 atoms): 10 s on 16 vCPUs (AMD EPYC).", "optB88-vdW single point, with a search for lower electronic states (3 atoms): 9 s on 16 vCPUs (AMD EPYC).", "RPBE single point, with a search for lower electronic states (3 atoms): 7 s on 16 vCPUs (AMD EPYC).", "rev-vdW-DF2 forces for phonopy's finite displacements, in the DFT code (72 atoms): 438 s on 16 vCPUs (AMD EPYC)."]}